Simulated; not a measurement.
{"formula": "La2TeS2", "space_group": "P-3m1", "property": "band gap", "method": {"name": "HSE06, without phonons or spin–orbit coupling, but for the values that name the coupling", "program": "dft", "known_error": "In our tests on 150 semiconductors to which it gave 1 to 4 eV, HSE06 missed the measured gap by 0.3 eV on average, and was up to about 1 eV too narrow in ionic ones."}, "notes": ["The change that spin–orbit coupling makes to the gap is from HSE06 made self-consistent with it.", "In our tests on 16 gaps under 4 eV, HSE06 with the coupling was 0.2 eV narrower than measured on average, and it can be 1 eV narrower in an ionic crystal."], "structure": {"cell": {"a": 4.72, "c": 7.802}, "sites": [["La", "2d", "1/3", "2/3", 0.2658], ["Te", "1a", 0, 0, 0], ["S", "2d", "1/3", "2/3", 0.6365]], "relaxed_in": "r²SCAN+rVV10", "starting_structure": "a guess, made by putting other elements into another crystal's structure, and relaxing or resizing it with learned potentials"}, "values": {"band_gap_eV": 2.6, "gap_type": "indirect", "valence_top_at": "Γ", "conduction_bottom_at": "K", "least_direct_gap_eV": 3.03, "least_direct_gap_at": "Γ", "band_gap_with_spin_orbit_eV": 2.5, "least_direct_gap_with_spin_orbit_eV": 2.9}, "ground_state": {"method": "r²SCAN+rVV10", "program": "dft", "energy_above_hull_meV_per_atom": 0, "band_gap_eV": 2.12, "band_gap_with_spin_orbit_eV": 2.04, "magnetic_order": "none"}, "run_times": {"this_property": ["HSE06 single point with band energies (5 atoms, 75 k-points, bands at 4 k-points): 13 s on 16 vCPUs (AMD EPYC).", "HSE06 single point (5 atoms, 36 k-points): 6 s on 16 vCPUs (AMD EPYC).", "HSE06+SOC single point (5 atoms, 36 k-points): 16 s on 16 vCPUs (AMD EPYC).", "Together these used 9.3 vCPU-minutes."]}}